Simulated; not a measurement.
{"property": "ideal tensile strength", "host": "Mo", "host_structure": "bcc", "load": "tension along [1 0 0]", "guest": "Ca on 1 of 16 Mo sites", "cell": "Mo15Ca", "series": ["The ideal strength of bcc Mo in tension along [1 0 0], with a guest on 1 of 16 Mo sites", "The ideal strength of bcc Mo in tension along [1 0 0], by its share of Ca on Mo sites"], "definition": "The crystal is stretched along [1 0 0], which is z, with its atoms and the other five stresses relaxed. The x axis is along [0 1 0]. The guests form an ordered, neutral superlattice, whether or not so much would dissolve. Its planes of guests can set the peak, so a random solution's strength may be quite different. The ideal strength is the first peak of the true stress against the engineering strain, along a path that keeps the cell's periodicity and the symmetry that the load leaves. It is an upper bound for a crystal with no defects, and real ones usually fail far below it.", "method": "r²SCAN, PBEsol and RPBE each relaxed the crystal and followed its own path, in VASP 6.6.1 (a patched build), in a cell of 16 atoms with 432 k-points and Methfessel–Paxton smearing of 0.2 eV. All values are from plane waves to 600 eV and the PAW datasets Mo_sv_GW and Ca_sv_GW. Stresses were corrected for the basis's Pulay stress. An optimiser of ours relaxed whatever the load's symmetry leaves free, until what was left should change the stress by about 1% or 0.02 GPa, though a point, even the peak, can be some 6% high where the crystal is about to give way. The highest point was then nudged, within that symmetry, and relaxed again more tightly. A fall of under 2% or 0.12 GPa isn't counted as a peak. The peak is the highest calculated point, so its strain can be off by half a step, and its stress can be about 2% low. The runs had no spin, and at the highest stress a start from parallel moments found no lower state. With no load, the cell was also relaxed from a shake, which found nothing over 0.015 eV lower. The pure host's path, on its own usual k-mesh, was tested near its highest stress, and further back if it was unstable there. The test took the phonons by finite displacements (Phonopy), at the 32 wavevectors of a supercell of 32 atoms with 216 k-points, and long waves in every direction from the elastic constants under that stress. It misses instabilities at other wavevectors, and any that has healed by that strain. Wavevectors are in the conventional cell's reciprocal vectors. There is no spin–orbit coupling, zero-point motion or temperature.", "known_errors": "Values of this sort haven't been checked against measurements. In a sample of cases, a finer k-mesh with less smearing moved most peaks by under 1%, but several metals' by up to 7%. Where a curve pauses, the mesh can also decide whether that pause counts as the first peak, and so change the value severalfold. Single points in a second code, our DFT code, on the same structures gave most peak stresses within 2%, and all over 1 GPa within 6%. A metal's first slope is less certain than its peak. In tests of a metal with a guest, the finer mesh moved changes from the pure host of under 20% by up to 2 percentage points, so a smaller change means little.", "peak_stress_GPa": {"r2SCAN": 25.7, "PBEsol": 25.0, "RPBE": 22.0}, "agreement": "The methods span 3.7 GPa, or 15% of their mean size.", "strain_at_the_peak_percent": {"r2SCAN": 12.5, "PBEsol": 12.5, "RPBE": 12.5}, "how_the_path_ends": {"r2SCAN, PBEsol and RPBE": "The stress passes through a smooth peak."}, "earlier_instability": "Whether a distortion that the path forbids sets in earlier wasn't tested. In r²SCAN, in the pure host, no tested phonon or long wave is clearly unstable at a strain of 12.5%, where the stress is 100% of its highest.", "pure_host_peak_stress_on_the_same_k_points_GPa": {"r2SCAN": 31.6, "PBEsol": 30.1, "RPBE": 27.4}, "change_from_the_pure_host_percent": {"r2SCAN": -18.6, "PBEsol": -17.0, "RPBE": -19.6}, "agreement_on_the_change": "The methods agree on the sign. They span 2.6 percentage points, or 14% of their mean size.", "unstrained_crystal": {"space_group": "Pm-3m (221)", "conventional_cell_to_which_the_indices_refer_as_a_mean_over_the_supercell": {"r2SCAN": {"a_ang": 3.174}, "PBEsol": {"a_ang": 3.151}, "RPBE": {"a_ang": 3.201}}, "volume_that_the_guest_adds_good_to_about_1_r2SCAN_ang3": 5.5, "structure_r2SCAN": {"cell_ang": [[0.0, 6.348, 0.0], [6.348, 0.0, 0.0], [0.0, 0.0, -6.348]], "atoms_ang": ["Mo 1.619 4.730 -4.730", "Mo 4.730 1.619 -4.730", "Mo 0.000 0.000 -3.174", "Mo 1.619 1.619 -1.619", "Mo 3.174 0.000 0.000", "Mo 0.000 3.174 0.000", "Mo 1.619 1.619 -4.730", "Mo 3.174 3.174 -3.174", "Mo 4.730 1.619 -1.619", "Mo 1.619 4.730 -1.619", "Mo 3.174 3.174 0.000", "Mo 4.730 4.730 -4.730", "Mo 0.000 3.174 -3.174", "Mo 3.174 0.000 -3.174", "Mo 4.730 4.730 -1.619", "Ca 0.000 0.000 0.000"]}}, "path_r2SCAN": {"columns": ["strain_percent", "stress_GPa", "energy_meV_per_atom", "volume_change_percent", "strain_along_x_percent", "strain_along_y_percent", "the_Mo–Mo_bond_that_stretches_most_ang"], "rows": ["0.0 | 0.0 | 0.0 | 0.0 | 0.0 | 0.0 | 3.238", "1.0 | 3.38 | 1.7 | 0.5 | -0.3 | -0.3 | 3.275", "2.5 | 8.06 | 10.2 | 1.2 | -0.6 | -0.6 | 3.332", "5.0 | 14.8 | 38.5 | 2.5 | -1.2 | -1.2 | 3.429", "7.5 | 20.1 | 80.8 | 3.6 | -1.8 | -1.8 | 3.53", "10.0 | 23.9 | 133.4 | 4.6 | -2.5 | -2.5 | 3.635", "12.5 | 25.7 | 192.2 | 5.4 | -3.2 | -3.2 | 3.762", "15.0 | 25.0 | 251.4 | 5.9 | -4.0 | -4.0 | 3.904"]}, "path_PBEsol_strain_percent_and_stress_GPa": "0.0 0.0; 1.0 3.38; 2.5 8.09; 5.0 14.8; 7.5 20.1; 10.0 23.8; 12.5 25.0; 13.8 24.7; 15.0 24.1", "path_RPBE_strain_percent_and_stress_GPa": "0.0 0.0; 1.0 3.01; 2.5 7.18; 5.0 13.1; 7.5 17.8; 10.0 21.1; 12.5 22.0; 13.8 21.7; 15.0 21.1", "at_the_highest_stress_r2SCAN": {"space_group": "P4/mmm (123)", "stresses_xx_yy_zz_yz_xz_xy_GPa_tension_positive": [0.01, 0.01, 25.7, 0.0, 0.0, 0.0], "bonds_in_the_cell_with_their_lengths_unstrained_and_here_ang": ["4 Mo–Mo: 3.24 to 3.76", "2 Mo–Ca: 3.17 to 3.57", "6 Mo–Mo: 3.17 to 3.57", "4 Mo–Mo: 3.11 to 3.38", "8 Mo–Mo: 2.73 to 2.85", "16 Mo–Mo: 2.77 to 2.87", "8 Mo–Ca: 2.80 to 2.90", "4 more sets", "12 Mo–Mo: 3.17 to 3.07", "4 Mo–Ca: 3.17 to 3.07", "8 Mo–Mo: 3.24 to 3.12"], "structure": {"cell_ang": [[0.0, 6.145, 0.0], [6.145, 0.0, 0.0], [0.0, 0.0, -7.142]], "atoms_ang": ["Mo 1.560 4.585 -5.261", "Mo 4.585 1.560 -5.261", "Mo 0.000 0.000 -3.571", "Mo 1.560 1.560 -1.881", "Mo 3.072 0.000 0.000", "Mo 0.000 3.072 0.000", "Mo 1.560 1.560 -5.261", "Mo 3.072 3.072 -3.571", "Mo 4.585 1.560 -1.881", "Mo 1.560 4.585 -1.881", "Mo 3.072 3.072 0.000", "Mo 4.585 4.585 -5.261", "Mo 0.000 3.072 -3.571", "Mo 3.072 0.000 -3.571", "Mo 4.585 4.585 -1.881", "Ca 0.000 0.000 0.000"]}}, "run_times": ["r²SCAN relaxation of the crystal, in VASP, 2 runs (1 atoms): 29 to 178 s each on 16 vCPUs (AMD EPYC).", "r²SCAN relaxations of the crystal with its guest, in VASP (16 atoms): 1,817 s on 32 vCPUs (AMD EPYC).", "r²SCAN relaxations along the path, in VASP, 3 runs (16 atoms): 1,244 to 1,490 s each on 32 vCPUs (Intel Xeon).", "r²SCAN relaxations along the path, in VASP, 2 runs (1 atoms): 404 to 839 s each on 16 vCPUs (AMD EPYC).", "r²SCAN phonons and stiffness of the unstrained crystal, in VASP (32 atoms): 2,504 s on 32 vCPUs (Intel Xeon).", "r²SCAN phonons and stiffness of the strained crystal, in VASP (32 atoms): 2,670 s on 32 vCPUs (Intel Xeon).", "r²SCAN single point at the peak, and a trial of moments, in VASP (16 atoms): 1,504 s on 32 vCPUs (Intel Xeon).", "PBEsol relaxation of the crystal, in VASP (16 atoms): 309 s on 32 vCPUs (AMD EPYC).", "PBEsol relaxations along the path, in VASP, 2 runs (16 atoms): 1,058 to 1,345 s each on 32 vCPUs (AMD EPYC, Intel Xeon).", "PBEsol relaxation of the crystal, in VASP (1 atoms): 20 s on 16 vCPUs (AMD EPYC).", "PBEsol relaxations along the path, in VASP (1 atoms): 135 s on 16 vCPUs (AMD EPYC).", "RPBE relaxation of the crystal, in VASP (16 atoms): 450 s on 32 vCPUs (AMD EPYC).", "RPBE relaxations along the path, in VASP, 3 runs (16 atoms): 783 to 1,442 s each on 32 vCPUs (AMD EPYC, Intel Xeon).", "RPBE relaxation of the crystal, in VASP (1 atoms): 20 s on 16 vCPUs (AMD EPYC).", "RPBE relaxations along the path, in VASP (1 atoms): 184 s on 16 vCPUs (AMD EPYC)."]}